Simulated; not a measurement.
{"formula": "FrLaTe4", "space_group": "P4/nbm", "property": "Bader charges", "method": {"name": "r²SCAN+rVV10, with Bader's analysis of the density", "program": "our DFT code", "known_error": "In our tests on over 100 crystals, our DFT code's and VASP's mean charges of an element differed by 0.01 e in the median, and by about 0.3 e at most, in perchlorates, where our DFT code's match a calculation with all the electrons."}, "notes": ["A Bader charge is not an oxidation state: in a salt it's usually smaller, and in an alloy it also counts how the atoms share the space.", "Our own script averages the atoms' charges, and gives any maximum of the density on a bond between two like atoms of a non-metal or metalloid to those atoms.", "The values leave out spin–orbit coupling.", "The remaining notes are on the crystal's structure and ground state.", "Nearly all the compounds of Fr from which the hull is built are copies of like elements' compounds, so a missing competing phase is likelier than usual.", "Without spin–orbit coupling, a narrow gap in r²SCAN+rVV10 of a compound of Sb, Te, Hg or Tl can be too wide as well as too narrow."], "values": {"mean_charges_e": {"Fr": 0.78, "La": 1.7, "Te": -0.62}, "mean_basin_volumes_Å3": {"Fr": 46.0, "La": 23.1, "Te": 41.7}}, "structure": {"origin_choice": 2, "cell": {"a": 7.024, "c": 9.718}, "sites": [["Fr", "2a", 0.25, 0.25, 0], ["La", "2b", 0.25, 0.25, 0.5], ["Te", "8m", 0.1094, 0.8906, 0.3011]], "relaxed_in": "r²SCAN+rVV10", "starting_structure": "a guess, made by putting other elements into another crystal's structure, with its cell estimated from like compounds, by learned potentials and a fit to DFT's volumes"}, "ground_state": {"method": "r²SCAN+rVV10", "program": "our DFT code", "energy_above_hull_meV_per_atom": 0, "magnetic_order": "none"}, "run_times": {"this_property": ["Our DFT code, r²SCAN+rVV10 single point with Bader charges (12 atoms, 96 k-points): 49 s on 4 vCPUs (Intel Xeon)."]}}